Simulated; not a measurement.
{"property": "how strain changes a point defect's energies", "host": "silicon", "formula": "Si", "defect": "Cl on a site of Si", "symbol": "Cl_Si", "method": "Plane-wave PAW DFT, in a supercell of 256 sites with one k-point away from Γ, Gaussian smearing of 0.01 eV and no symmetry, at 0 K and without vibrations, dispersion or spin–orbit coupling. Each charge starts from its own lowest site, structure and spin, which a search of many sites, rebonded shapes and random moves had found in r²SCAN and HSE06, without strain. Other low shapes or spins were tried again here, and any that came lower was taken. HSE06 relaxed the atoms to 0.005 eV/Å without strain, and to 0.01 at each strain of the series. DD-r²SCAN and r²SCAN each moved the atoms again, without strain. Each method has its own lattice and elastic constants, and its cutoff's middle is 390 eV in HSE06, 450 eV in DD-r²SCAN and 450 eV in r²SCAN. DD-r²SCAN is a dielectric-dependent global hybrid on r²SCAN, whose 8.5% of exact exchange is the inverse of r²SCAN's optical permittivity. G₀W₀ gives only the slope of the host's gap, on r²SCAN's orbitals and lattice and among 6×6×6 k-points, and warned that its gap or screening isn't converged. Each relaxed cell was searched for lower electronic states, with an open shell's net spin held. A strained one starts from the unstrained structure and magnetic order, so another form may come lower under strain. Dipoles come from the stress less the perfect supercell's, averaged over the defect's own symmetry. Charged formation energies have Kumagai and Oba's correction, with r²SCAN's static permittivity and its slope in the strain. Their dipoles take the band edge's own slope, in place of the program's estimated offset.", "known_error": "Against measurements, and as a share of their mean size, HSE06 missed the volumes of 12 dopants in Si, Ge, GaAs and diamond by 20% on average, the pressure shifts of 16 levels in Si, Ge, GaAs and InP by 19%, and the traceless dipoles of 6 defects in Si and diamond by 26%, with every clear sign right. Most of those levels' shifts are largely the band's own. No other host was checked, and so no oxide or nitride.", "definitions": "Strain and stress are positive in tension. The conventional cell's a lies along x and its b in the plane of x and y, and tensors are listed as xx, yy, zz, yz, xz and xy. The elastic dipole is minus the formation energy's slope in the strain, with the atoms' chemical potentials fixed. The relaxation volume is that energy's slope in the pressure, where 1 Å³ is 6.24 meV/GPa. It's the crystal's change of volume at a fixed number of sites. An atom's listed neighbours are only its nearest, and may leave out bonds that are over about a tenth longer. A charged defect's values depend on where its electrons go, and have the Fermi level tied to the valence band's top unless they name the conduction band. Where a strain splits either edge, dipoles and slopes take its mean, while the series takes the highest valence state and the lowest conduction one. Under biaxial strain the crystal is a film on the named plane with a free face, and under uniaxial stress a bar along the named direction with free sides, both by linear elasticity. Slopes are for the printed orientation under each equivalent plane or direction. The series takes at each sign the one that lowers the energy most, as if the defect could turn. Each charge is oriented and turned by itself, so the difference of two charges' printed slopes needn't be a level's.", "notes": ["At the charge +1: Another spin lay close in the search, so the spin is uncertain.", "At a biaxial strain of -2% in HSE06, the charge 0 may have changed its form, as an atom moved 0.59 Å, its spin moved and its energy is 19 meV lower than the stresses account for."], "host_crystal": {"space_group": "Fd-3m", "a_b_c_Å": {"HSE06": [5.439, 5.439, 5.439], "DD-r²SCAN": [5.438, 5.438, 5.438], "r²SCAN": [5.444, 5.444, 5.444]}, "volume_per_atom_Å3": {"HSE06": 20.11, "DD-r²SCAN": 20.1, "r²SCAN": 20.17}, "bulk_modulus_GPa": {"HSE06": 98, "DD-r²SCAN": 99, "r²SCAN": 97}, "elastic_constants_in_HSE06_GPa": {"C11": 169, "C12": 63, "C44": 81}, "band_gap_eV": {"HSE06": 1.14, "DD-r²SCAN": 1.13, "r²SCAN": 0.77}, "gap_under_pressure_meV_per_GPa": {"HSE06": -17.8, "DD-r²SCAN": -17.0, "r²SCAN": -17.7, "G₀W₀": -15.4}, "dipole_to_add_per_unit_charge_for_the_conduction_band_in_HSE06_eV": [-1.7, -1.7, -1.7, 0.0, 0.0, 0.0]}, "states": [{"charge": 2, "net_spin_μB": 1, "structure_in_HSE06": {"point_group_within_0.04_Å": "mm2", "in_words": "One Cl has 2 Si at 2.42 to 2.44 Å, and lies 0.31 Å from a site of Si, which in the perfect crystal has 4 neighbours at a mean 2.35 Å. The host's other largest moves are Si by 0.42 Å and Si by 0.42 Å. The largest moments, in μB, are 0.21 on Si and 0.20 on Si.", "nearest_atoms_Å": ["Cl 0.00 0.00 0.00", "Si -1.47 -1.48 1.23", "Si 1.49 1.48 1.24", "Si -1.59 1.60 -1.91", "Si 1.61 -1.60 -1.91"]}, "Bader_charges_and_volumes_in_HSE06": "Cl -0.73 e and 26.2 Å³", "elastic_dipole_eV": {"HSE06": [6.0, 6.0, 8.2, 0.0, 0.0, -1.8], "DD-r²SCAN": [6.1, 6.1, 8.6, 0.0, 0.0, -1.8], "r²SCAN": [6.1, 6.1, 8.3, 0.0, 0.0, -1.5]}, "relaxation_volume_Å3": {"HSE06": 11.0, "DD-r²SCAN": 11.2, "r²SCAN": 11.4}, "relaxation_volume_with_the_Fermi_level_at_the_conduction_band_Å3": {"HSE06": 5.3, "DD-r²SCAN": 5.8, "r²SCAN": 5.7}, "slopes_of_the_formation_energy": {"meV_per_%_of_biaxial_strain": {"(0 0 1)": {"HSE06": -59, "DD-r²SCAN": -59, "r²SCAN": -62}, "(0 1 0), (1 0 0)": {"HSE06": -97, "DD-r²SCAN": -102, "r²SCAN": -100}}, "meV_per_%_of_strain_under_uniaxial_stress": {"[1 1 0]": {"HSE06": -9, "DD-r²SCAN": -9, "r²SCAN": -12}, "[1 -1 0], [1 0 -1], [0 1 1], [1 0 1], [0 1 -1]": {"HSE06": -46, "DD-r²SCAN": -48, "r²SCAN": -46}}}}, {"charge": 1, "net_spin_μB": 0, "structure_in_HSE06": {"point_group_within_0.04_Å": "mm2", "in_words": "One Cl has 2 Si at 2.35 Å, and lies 0.51 Å from a site of Si, which in the perfect crystal has 4 neighbours at a mean 2.35 Å. The host's other largest moves are Si by 0.35 Å and Si by 0.35 Å. The largest moments, in μB, are -0.40 on Si and 0.40 on Si.", "nearest_atoms_Å": ["Cl 0.00 0.00 0.00", "Si -1.47 1.47 1.07", "Si 1.47 -1.47 1.07", "Si -1.55 -1.55 -2.09", "Si 1.55 1.55 -2.09"]}, "elastic_dipole_eV": {"HSE06": [5.0, 5.0, 9.8, 0.0, 0.0, 2.5], "DD-r²SCAN": [5.1, 5.1, 10.0, 0.0, 0.0, 2.4], "r²SCAN": [5.1, 5.1, 9.1, 0.0, 0.0, 1.9]}, "relaxation_volume_Å3": {"HSE06": 10.9, "DD-r²SCAN": 11.0, "r²SCAN": 10.6}, "relaxation_volume_with_the_Fermi_level_at_the_conduction_band_Å3": {"HSE06": 8.0, "DD-r²SCAN": 8.2, "r²SCAN": 7.8}, "slopes_of_the_formation_energy": {"meV_per_%_of_biaxial_strain": {"(0 0 1)": {"HSE06": -28, "DD-r²SCAN": -29, "r²SCAN": -36}, "(0 1 0), (1 0 0)": {"HSE06": -111, "DD-r²SCAN": -114, "r²SCAN": -104}}, "meV_per_%_of_strain_under_uniaxial_stress": {"[1 1 0]": {"HSE06": -39, "DD-r²SCAN": -40, "r²SCAN": -37}, "[1 -1 0]": {"HSE06": 13, "DD-r²SCAN": 12, "r²SCAN": 4}, "[1 0 -1], [0 1 1], [1 0 1], [0 1 -1]": {"HSE06": -52, "DD-r²SCAN": -53, "r²SCAN": -49}}}}, {"charge": 0, "net_spin_μB": 1, "structure_in_HSE06": {"point_group_within_0.04_Å": "m", "in_words": "One Cl has 1 Si at 2.13 Å, and lies 0.56 Å from a site of Si, which in the perfect crystal has 4 neighbours at a mean 2.35 Å. The host's other largest moves are Si by 0.36 Å, Si by 0.32 Å, Si by 0.31 Å and Si by 0.31 Å. The largest moments, in μB, are 0.43 on Si, 0.43 on Si and -0.36 on Si.", "nearest_atoms_Å": ["Cl 0.00 0.00 0.00", "Si 1.14 -1.28 -1.28", "Si 1.13 1.84 1.84", "Si -1.97 1.81 -1.25", "Si -1.97 -1.25 1.81"]}, "elastic_dipole_eV": {"HSE06": [7.7, 7.4, 7.4, 1.0, -1.6, -1.6], "DD-r²SCAN": [7.8, 7.7, 7.7, 1.3, -1.7, -1.7], "r²SCAN": [7.4, 7.0, 7.0, 1.1, -1.6, -1.6]}, "relaxation_volume_Å3": {"HSE06": 12.2, "DD-r²SCAN": 12.5, "r²SCAN": 11.9}, "slopes_of_the_formation_energy": {"meV_per_%_of_biaxial_strain": {"(0 0 1), (0 1 0)": {"HSE06": -96, "DD-r²SCAN": -98, "r²SCAN": -93}, "(1 0 0)": {"HSE06": -91, "DD-r²SCAN": -96, "r²SCAN": -87}}, "meV_per_%_of_strain_under_uniaxial_stress": {"[1 1 0], [1 0 1]": {"HSE06": -28, "DD-r²SCAN": -28, "r²SCAN": -27}, "[1 -1 0], [1 0 -1]": {"HSE06": -62, "DD-r²SCAN": -64, "r²SCAN": -60}, "[0 1 1]": {"HSE06": -54, "DD-r²SCAN": -59, "r²SCAN": -52}, "[0 1 -1]": {"HSE06": -32, "DD-r²SCAN": -31, "r²SCAN": -29}}}}], "levels": [{"transition": "(+2/+1)", "notes": ["In r²SCAN it lies outside the gap."], "above_the_valence_band_eV": {"HSE06": 0.16, "DD-r²SCAN": 0.08, "r²SCAN": -0.08}, "growth_of_its_distance_from_the_valence_band_meV_per_GPa": {"HSE06": -1, "DD-r²SCAN": -2, "r²SCAN": -4}, "growth_of_its_distance_from_the_conduction_band_meV_per_GPa": {"HSE06": -17, "DD-r²SCAN": -15, "r²SCAN": -13}}, {"transition": "(+1/0)", "above_the_valence_band_eV": {"HSE06": 0.76, "DD-r²SCAN": 0.65, "r²SCAN": 0.47}, "growth_of_its_distance_from_the_valence_band_meV_per_GPa": {"HSE06": 9, "DD-r²SCAN": 9, "r²SCAN": 8}, "growth_of_its_distance_from_the_conduction_band_meV_per_GPa": {"HSE06": -26, "DD-r²SCAN": -26, "r²SCAN": -25}}], "agreement_of_the_methods": "Each of the defect's volumes and slopes has 3 methods. Of the 24 that aren't close to zero, they agree on every sign, and their range is a median 7% of the largest size. They agree on the order of the charges' volumes. With r²SCAN in a supercell of 512 sites with its own shape and k-point, the relaxation volume of the charge +2 is 11.5 Å³ against 11.4, which differs by 1% of the host's volume per atom. Its dipole's components change by up to 0.3 eV and its principal values by 0.3, of at most 8.3. With r²SCAN in a supercell of 512 sites with its own shape and k-point, the relaxation volume of the charge +1 is 10.8 Å³ against 10.6, which differs by 1% of the host's volume per atom. Its dipole's components change by up to 0.2 eV and its principal values by 0.3, of at most 9.1. With r²SCAN in a supercell of 512 sites with its own shape and k-point, the relaxation volume of the charge 0 is 11.9 Å³ against 11.9, which differs by 0% of the host's volume per atom. Its dipole's components change by up to 0.1 eV and its principal values by 0.1, of at most 10.0.", "series_in_HSE06": {"hydrostatic_pressure": {"volume_change_%": [-1.5, 0.0, 1.5], "pressure_GPa": [1.52, 0.0, -1.42], "band_gap_eV": [1.109, 1.136, 1.162], "charge_+2": {"change_in_formation_energy_meV": [101, 0, -104], "the_same_at_the_conduction_band_meV": [47, 0, -52], "mean_distance_from_Cl_to_its_2_nearest_Si_Å": [2.434, 2.429, 2.429]}, "charge_+1": {"change_in_formation_energy_meV": [99, 0, -102], "the_same_at_the_conduction_band_meV": [72, 0, -76], "mean_distance_from_Cl_to_its_2_nearest_Si_Å": [2.34, 2.345, 2.351]}, "charge_0": {"change_in_formation_energy_meV": [109, 0, -115], "mean_distance_from_Cl_to_its_1_nearest_Si_Å": [2.14, 2.135, 2.13]}, "(+2/+1)_above_the_valence_band_eV": [0.162, 0.165, 0.167], "(+1/0)_above_the_valence_band_eV": [0.768, 0.757, 0.744]}, "biaxial_strain_on_(0 0 1)_unless_another_is_named": {"strain_%": [-2.0, -1.0, 0.0, 1.0, 2.0], "stress_GPa": [-3.92, -1.9, 0.0, 1.8, 3.49], "volume_change_per_unit_strain": 1.26, "band_gap_eV": [0.89, 1.015, 1.136, 0.965, 0.799], "rise_of_the_valence_top_beyond_its_mean_slope_meV": [97, 46, 0, 86, 169], "what_spin–orbit_coupling_would_add_to_that_rise_meV": [0, 0, 0, -14, -16], "charge_+2": {"plane": ["(0 0 1)", "(0 0 1)", null, "(0 1 0)", "(0 1 0)"], "change_in_formation_energy_meV": [256, 138, 0, 60, 91], "the_same_at_the_conduction_band_meV": [-236, -104, 0, -282, -583], "mean_distance_from_Cl_to_its_2_nearest_Si_Å": [2.358, 2.392, 2.429, 2.413, 2.402]}, "charge_+1": {"plane": ["(0 0 1)", "(0 0 1)", null, "(0 1 0)", "(0 1 0)"], "change_in_formation_energy_meV": [87, 59, 0, -37, -96], "the_same_at_the_conduction_band_meV": [-159, -62, 0, -208, -433], "mean_distance_from_Cl_to_its_2_nearest_Si_Å": [2.296, 2.32, 2.345, 2.342, 2.343]}, "charge_0": {"plane": ["(1 0 0)", "(1 0 0)", null, "(0 0 1)", "(0 0 1)"], "change_in_formation_energy_meV": [8, 72, 0, -109, -242], "mean_distance_from_Cl_to_its_1_nearest_Si_Å": [2.251, 2.156, 2.135, 2.135, 2.134]}, "(+2/+1)_above_the_valence_band_eV": [-0.005, 0.085, 0.165, 0.068, -0.022], "notes": ["At -2% and +2%, (+2/+1) lies in the valence band, so the charge +2 isn't stable in the gap there, though the supercell holds it."], "(+1/0)_above_the_valence_band_eV": [0.679, 0.771, 0.757, 0.686, 0.611]}, "uniaxial_stress_along_[1 1 0]_unless_another_is_named": {"strain_%": [-1.0, 0.0, 1.0], "stress_GPa": [-1.76, 0.0, 1.7], "volume_change_per_unit_strain": 0.59, "band_gap_eV": [1.027, 1.136, 1.048], "rise_of_the_valence_top_beyond_its_mean_slope_meV": [74, 0, 40], "what_spin–orbit_coupling_would_add_to_that_rise_meV": [-13, 0, -5], "charge_+2": {"direction": ["[1 1 0]", null, "[1 -1 0]"], "change_in_formation_energy_meV": [152, 0, 25], "the_same_at_the_conduction_band_meV": [-66, 0, -151], "mean_distance_from_Cl_to_its_2_nearest_Si_Å": [2.398, 2.429, 2.428]}, "charge_+1": {"direction": ["[1 -1 0]", null, "[1 0 -1]"], "change_in_formation_energy_meV": [56, 0, -20], "the_same_at_the_conduction_band_meV": [-53, 0, -108], "mean_distance_from_Cl_to_its_2_nearest_Si_Å": [2.325, 2.345, 2.344]}, "charge_0": {"direction": ["[1 1 0]", null, "[1 -1 0]"], "change_in_formation_energy_meV": [17, 0, -67], "mean_distance_from_Cl_to_its_1_nearest_Si_Å": [2.131, 2.135, 2.132]}, "(+2/+1)_above_the_valence_band_eV": [0.069, 0.165, 0.12], "(+1/0)_above_the_valence_band_eV": [0.719, 0.757, 0.71]}}, "run_times": ["HSE06 relaxation and search for lower states of the perfect supercell, in the DFT code (256 atoms): 30 s on one H200.", "HSE06 relaxation and search for lower states, in the DFT code, 4 runs (256 atoms): 44 to 67 s each on one H200.", "HSE06 relaxations and searches for lower states under strain of the perfect supercell, in the DFT code, 3 runs (256 atoms): 59 to 105 s each on one H100.", "HSE06 relaxations and searches for lower states under strain of the perfect supercell, in the DFT code, 4 runs (256 atoms): 56 to 110 s each on one H200.", "HSE06 relaxations and searches for lower states under strain, in the DFT code, 3 runs (256 atoms): 247 to 278 s each on one H200.", "r²SCAN relaxation and search for lower states of the perfect supercell, in the DFT code (256 atoms): 158 s on 16 vCPUs (AMD EPYC).", "r²SCAN relaxation, in the DFT code, 2 runs (256 atoms): 324 to 386 s each on 8 vCPUs (AMD EPYC).", "HSE06 relaxation, in the DFT code, 2 runs (256 atoms): 19 to 21 s each on one H200.", "DD-r²SCAN relaxation and search for lower states of the perfect supercell, in the DFT code (256 atoms): 47 s on one H200.", "DD-r²SCAN relaxation and search for lower states, in the DFT code, 3 runs (256 atoms): 55 to 68 s each on one H200.", "r²SCAN relaxation and search for lower states, in the DFT code, 3 runs (256 atoms): 367 to 901 s each on 16 vCPUs (AMD EPYC).", "r²SCAN relaxation and search for lower states of the perfect supercell, in the DFT code (512 atoms): 308 s on 32 vCPUs (AMD EPYC).", "r²SCAN relaxation and search for lower states, in the DFT code, 3 runs (512 atoms): 1,032 to 1,501 s each on 32 vCPUs (AMD EPYC)."]}